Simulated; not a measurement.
{"material": "amorphous Ge₃₀Si₁₀S₄₈.₆Se₁₁.₄", "family": "chalcogenide glasses", "design": {"Ge": 30, "As": 0, "Sb": 0, "Si": 10, "Ga": 0, "chalcogens": {"S": 81, "Se": 19}}, "nominal_atomic_percent": {"Ge": 30, "Si": 10, "S": 48.6, "Se": 11.4}, "method": "One small cell of this glass, which a learned potential quenched from the melt. r²SCAN-D3 in the DFT code relaxed the atoms without spin, in a cell whose volume the potential had set, and HSE06 was run on the result. A gap lies between a cell's highest filled and lowest empty levels at Γ. The gap without tail states leaves about four orbitals per hundred atoms out of each band. The formation energy is from the elements' crystals, with no correction. The quench is many orders of magnitude faster than any real melt's, and the glass has no hydrogen or pores, so a deposited film may be denser or lighter. This composition may crystallise or unmix when it is really melted. In tests r²SCAN-D3 lowered the potential's resting cells by 20 to 75 meV/atom, so the potential's structures are approximate.", "check_against_measurements": "None of these values has been checked against measurements.", "atoms_in_the_cell": {"Ge": 24, "S": 39, "Se": 9, "Si": 8}, "shows_crystalline_order": false, "formation_energy_ev_per_atom": -0.336, "r2scan_gap_ev": 0.914, "r2scan_gap_without_tail_states_ev": 2.084, "hse06_gap_ev": 1.319, "hse06_gap_without_tail_states_ev": 2.634, "relaxation": {"converged": true, "steps": 16, "energy_change_ev": -1.841, "largest_force_left_ev_per_angstrom": 0.047}, "structure_from_the_learned_potential": {"cubic_cell_side_angstrom": 12.904, "positions_angstrom": {"Ge": [[12.643, 6.201, 6.486], [12.048, 5.031, 11.772], [12.409, 1.587, 0.221], [10.104, 4.873, 1.675], [1.814, 10.818, 11.831], [2.6, 1.288, 11.695], [1.333, 0.069, 4.56], [12.722, 10.788, 0.509], [11.939, 10.294, 7.876], [9.125, 1.983, 1.795], [9.166, 10.823, 11.302], [11.189, 3.521, 6.918], [7.554, 11.379, 0.499], [6.225, 6.709, 8.551], [8.069, 0.843, 12.745], [6.694, 12.887, 3.349], [8.353, 7.06, 5.659], [10.24, 8.951, 5.038], [12.778, 7.174, 3.096], [2.801, 4.908, 12.1], [5.129, 6.703, 0.986], [12.537, 10.556, 3.043], [4.935, 0.596, 11.371], [9.379, 12.835, 7.654]], "S": [[8.911, 0.193, 10.766], [3.157, 7.823, 4.112], [8.096, 3.967, 2.028], [4.204, 4.879, 4.911], [5.418, 11.378, 12.4], [11.326, 12.52, 0.069], [8.72, 0.798, 3.667], [1.956, 6.427, 7.185], [10.086, 10.774, 6.495], [5.571, 0.179, 5.281], [6.078, 7.648, 6.072], [6.268, 4.402, 8.276], [10.292, 10.055, 3.07], [12.389, 6.368, 10.003], [4.277, 9.407, 9.837], [3.599, 8.294, 0.436], [2.51, 1.965, 4.467], [5.327, 12.657, 9.308], [0.254, 2.621, 7.892], [10.538, 6.446, 3.147], [5.153, 1.143, 2.188], [10.031, 5.659, 12.508], [10.753, 1.238, 6.082], [6.393, 6.975, 2.835], [0.69, 5.204, 4.405], [12.347, 12.838, 3.48], [8.624, 6.769, 8.076], [4.297, 4.632, 0.863], [2.863, 11.678, 3.591], [1.066, 12.37, 6.713], [12.494, 8.327, 5.287], [9.62, 3.428, 8.679], [2.571, 3.258, 10.632], [1.639, 1.41, 0.823], [10.581, 9.203, 9.534], [7.579, 9.993, 9.753], [3.301, 6.361, 10.453], [1.066, 9.308, 10.191], [11.437, 12.558, 8.888]], "Se": [[0.844, 5.376, 0.475], [8.425, 4.607, 5.405], [6.831, 10.656, 2.673], [1.367, 12.711, 10.366], [6.365, 2.323, 11.986], [6.488, 7.19, 11.984], [11.518, 8.74, 12.879], [11.469, 2.855, 2.136], [11.817, 2.74, 11.152]], "Si": [[12.15, 8.399, 10.712], [8.253, 4.678, 7.659], [4.011, 0.562, 3.894], [12.398, 0.764, 7.351], [5.772, 10.853, 10.293], [4.998, 6.789, 4.419], [2.478, 6.099, 5.189], [4.399, 7.906, 11.379]]}}, "structure_relaxed_by_dft": {"cubic_cell_side_angstrom": 12.904, "positions_angstrom": {"Ge": [[12.561, 5.544, 6.207], [12.22, 5.013, 11.638], [12.367, 1.583, 0.041], [10.122, 5.111, 1.378], [1.84, 10.931, 11.711], [2.473, 1.453, 11.645], [1.516, 12.787, 4.852], [12.878, 10.878, 0.601], [11.614, 9.796, 8.115], [8.993, 2.299, 1.586], [9.252, 11.05, 11.431], [10.84, 2.672, 6.04], [7.511, 11.487, 0.557], [6.644, 6.855, 8.565], [7.917, 0.923, 12.769], [6.808, 0.328, 3.537], [8.456, 7.035, 5.558], [10.211, 8.933, 5.017], [12.79, 7.346, 3.108], [2.876, 5.066, 12.096], [5.116, 6.971, 0.973], [12.856, 10.563, 3.138], [4.811, 0.745, 11.529], [9.147, 12.304, 7.541]], "S": [[8.775, 0.411, 10.844], [3.159, 7.982, 4.594], [8.058, 4.362, 1.594], [4.414, 5.013, 4.944], [5.319, 11.576, 12.481], [11.259, 12.601, 0.223], [8.735, 1.389, 3.597], [1.743, 5.961, 7.185], [9.354, 9.9, 6.863], [5.985, 0.367, 5.617], [6.338, 7.931, 6.025], [6.299, 4.606, 8.293], [10.487, 10.12, 3.192], [12.798, 6.356, 10.01], [4.289, 9.545, 9.833], [3.568, 8.525, 0.429], [2.654, 1.785, 5.235], [5.201, 12.876, 9.443], [12.743, 2.165, 7.412], [10.645, 6.328, 3.089], [5.078, 1.405, 2.615], [10.209, 5.8, 12.209], [10.612, 0.166, 5.803], [6.271, 7.373, 2.835], [0.889, 5.219, 4.116], [12.817, 0.03, 3.386], [8.977, 6.472, 7.779], [4.258, 4.92, 0.967], [3.264, 11.631, 4.091], [0.902, 11.759, 6.747], [12.234, 7.976, 5.477], [9.293, 2.86, 7.867], [2.776, 3.42, 10.605], [1.59, 1.546, 0.778], [10.441, 8.732, 9.81], [7.576, 10.178, 9.944], [3.378, 6.528, 10.477], [0.867, 9.567, 10.009], [11.179, 12.157, 8.909]], "Se": [[0.888, 5.293, 0.481], [8.06, 4.745, 4.991], [6.934, 11.007, 2.824], [1.199, 0.012, 10.36], [6.193, 2.481, 12.236], [6.545, 7.486, 12.042], [11.864, 8.708, 0.131], [11.322, 2.974, 1.885], [11.923, 2.764, 10.94]], "Si": [[12.259, 8.347, 10.829], [8.143, 4.485, 7.268], [4.215, 0.611, 4.42], [12.208, 0.164, 7.238], [5.742, 11.042, 10.369], [5.046, 7.002, 4.552], [2.536, 6.014, 5.251], [4.426, 8.124, 11.405]]}}, "run_times": ["a learned potential's quench at 0.5 K/ps in LAMMPS, 4 melts to a run, 4 runs (399 to 401 atoms): 4,947 to 5,458 s each on 4 vCPUs (AMD EPYC, Intel Xeon).", "a learned potential's quench of 6 small cells in LAMMPS (80 atoms): 316 s on 4 vCPUs (AMD EPYC).", "r²SCAN-D3 relaxation, 6 runs (79 to 80 atoms): 81 to 216 s each on 16 vCPUs (AMD EPYC, Intel Xeon).", "r²SCAN-D3 single point, 6 runs (79 to 80 atoms): 7 to 24 s each on 16 vCPUs (AMD EPYC, Intel Xeon).", "HSE06 single point, 6 runs (79 to 80 atoms): 21 to 50 s each on 16 vCPUs (AMD EPYC, Intel Xeon)."]}